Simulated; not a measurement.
{"formula": "Nb2Ni2GeSi", "space_group": "Pmc2_1", "property": "orbital make-up of the electronic states", "method": {"name": "r²SCAN, with Löwdin's projections of the states", "program": "our DFT code", "known_error": "In our tests on 61 crystals, our DFT code and VASP agreed within 0.05 eV on a centre and 1 point on a share nine times in ten, but another choice of orbitals often changes a share by 10 to 60% of itself, and typically moves a centre by 0.1 eV, or by 0.3 for an early metal's d and 0.7 for a metal's p."}, "notes": ["Our DFT code projects the states on free atoms' orbitals, made orthogonal by Löwdin's method, and our own script averages over energy, so counts and shares are approximate.", "A shell's centre is the mean energy of the middle 80% of its filled states, over all its element's atoms, and its marks are the means around their 10% and 90% points. Its count includes its share of the bonds, so a formally empty shell has one too.", "Energies are from the Fermi level, and states are counted down to −12 eV, or −17 for Nb 4d, Ge 4s, Ge 4p and Si 3p. A shell may have gaps between its marks, so its centre is a mean and needn't be a level. Weight in a distant band can pull a mark far out, and the centre too.", "Densities of states are of both spins, and are converged to about 5%, except beside narrow peaks and in dips. Those at the Fermi level are averaged over about 0.1 eV, so beside a steep edge they take in its tail.", "The rest of the states lies in shells that aren't named, such as most elements' outer s, or in no orbital, as between the atoms. Most metals' empty p shells aren't projected on, so their neighbours' counts and shares take in part of that weight."], "structure": {"cell": {"a": 3.707, "b": 7.119, "c": 6.26}, "sites": [["Nb", "2a", 0, 0.0724, 0], ["Nb", "2b", 0.5, 0.4239, 0.037], ["Ni", "2a", 0, 0.3108, 0.36], ["Ni", "2b", 0.5, 0.1743, 0.6688], ["Ge", "2a", 0, 0.3676, 0.7359], ["Si", "2b", 0.5, 0.1336, 0.2981]], "relaxed_in": "r²SCAN", "starting_structure": "a guess, made by putting other elements into another crystal's structure, and relaxing or resizing it with learned potentials"}, "values": {"filled_shells": {"Nb 4d": {"electrons_per_atom": 4.4, "centre_eV": -2.68, "lower_mark_eV": -6.5, "upper_mark_eV": -0.5}, "Ni 3d": {"electrons_per_atom": 8.8, "centre_eV": -2.46, "lower_mark_eV": -4.1, "upper_mark_eV": -1.0}, "Ge 4s": {"electrons_per_atom": 1.3, "centre_eV": -9.93, "lower_mark_eV": -11.1, "upper_mark_eV": -6.3}, "Ge 4p": {"electrons_per_atom": 3.1, "centre_eV": -4.02, "lower_mark_eV": -6.1, "upper_mark_eV": -1.5}, "Si 3p": {"electrons_per_atom": 3.0, "centre_eV": -4.05, "lower_mark_eV": -6.1, "upper_mark_eV": -1.5}}, "states_at_the_fermi_level_per_eV_per_atom": 0.6, "mean_states_per_eV_per_atom_in_ranges_from_the_fermi_level": {"−1.5 to 0 eV": 0.74, "−0.3 to 0 eV": 0.68, "0 to 0.3 eV": 0.54, "0 to 1.5 eV": 0.54}, "shares_at_the_fermi_level_percent": {"Nb 4d": 49, "Ni 3d": 37, "Si 3p": 5, "Ge 4p": 5, "the rest": 4}, "states_at_the_fermi_level_per_eV_per_atom_of_its_element": {"Nb 4d": 0.88, "Ni 3d": 0.68, "Ge 4s": 0.011, "Ge 4p": 0.17, "Si 3p": 0.17}}, "ground_state": {"method": "r²SCAN", "program": "our DFT code", "energy_above_hull_meV_per_atom": 0, "magnetic_order": "none"}, "notes_on_the_results": {"notes": ["Within 1.5 eV of the Fermi level the density of states, per eV and atom and averaged over about 0.1 eV, is highest (1.01) at −1.00 eV. Within 1.5 eV of the Fermi level it is lowest (0.25) at +0.70 eV."]}, "run_times": {"this_property": ["Our DFT code, r²SCAN single point with density of states (12 atoms, 300 k-points, 1,782-point k-mesh for the density of states): 57 s on 16 vCPUs (AMD EPYC)."]}}